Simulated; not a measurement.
{"formula": "Rb6AtCl5", "space_group": "C2/m", "property": "Bader charges", "method": {"name": "r²SCAN+rVV10, with Bader's analysis of the density", "program": "our DFT code", "known_error": "In our tests on over 100 crystals, our DFT code's and VASP's mean charges of an element differed by 0.01 e in the median, and by about 0.3 e at most, in perchlorates, where our DFT code's match a calculation with all the electrons."}, "notes": ["A Bader charge is not an oxidation state: in a salt it's usually smaller, and in an alloy it also counts how the atoms share the space.", "Our own script averages the atoms' charges, and gives any maximum of the density on a bond between two like atoms of a non-metal or metalloid to those atoms.", "The values leave out spin–orbit coupling.", "The remaining notes are on the crystal's structure and ground state.", "Nearly all the compounds of At from which the hull is built are copies of like elements' compounds, so a missing competing phase is likelier than usual.", "Spin–orbit coupling, left out unless a result names it, is strong in At. In our r²SCAN tests it raised four astatides' formation energies by 0.2 eV per At atom, lowered KAtF₄'s by as much, and narrowed the astatides' gaps by up to 0.9 eV.", "The gap in r²SCAN+rVV10 is typically 20 to 30% too narrow, by our tests.", "With spin–orbit coupling a gap in r²SCAN+rVV10 is usually too narrow, so it needn't be nearer the real one than the gap without."], "structure": {"cell": {"a": 8.234, "b": 14.236, "c": 8.218, "beta": 109.67}, "sites": [["Rb", "4i", 0.2683, 0, 0.7384], ["Rb", "8j", 0.2337, 0.3214, 0.7393], ["At", "2a", 0, 0, 0], ["Cl", "2d", 0, 0.5, 0.5], ["Cl", "4g", 0, 0.3324, 0], ["Cl", "4h", 0, 0.1602, 0.5]], "relaxed_in": "r²SCAN+rVV10", "starting_structure": "a guess, made by putting other elements into another crystal's structure, with its cell estimated from like compounds, by learned potentials and a fit to DFT's volumes"}, "values": {"mean_charges_e": {"Rb": 0.84, "At": -0.77, "Cl": -0.86}, "mean_basin_volumes_Å3": {"Rb": 29.4, "At": 63.2, "Cl": 41.2}}, "ground_state": {"method": "r²SCAN+rVV10", "program": "our DFT code", "energy_above_hull_meV_per_atom": 26, "magnetic_order": "none"}, "run_times": {"this_property": ["Our DFT code, r²SCAN+rVV10 single point with Bader charges (12 atoms, 100 k-points): 14 s on 16 vCPUs (Intel Xeon)."]}}